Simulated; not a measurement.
{"series": "Si in conducting borides, oxides and phosphides, on a non-metal's site", "what_changes": "the host", "about": "These values are gathered from the members' own records, and the series may have further members that aren't given here. A pair of members is compared in the methods that have both. The methods disagree on it if two put it in opposite orders, each by more than any stated margin, and it's otherwise too close to tell if one is within that margin. Signs are counted likewise. A percentage is null where the mean size is within the margin. Agreement between methods doesn't show that they're right.", "quantities": [{"quantity": "the solution energy from the guest's element, with the replaced atom going to its own pure element, in eV", "methods_and_checks": [{"for": ["TiB₂ (B site)", "ZrB₂ (B site)", "NbB₂ (B site)", "MoP (P site)", "HfB₂ (B site)", "TaB₂ (B site)", "IrO₂ (O site)"], "about": "Calculated in the DFT code at 0 K, at r²SCAN's structures, which began from a learned potential's search. The other methods are single points. These solution energies haven't been checked against measurements."}, {"for": ["RuO₂ (O site)"], "about": "The other methods are single points. These solution energies haven't been checked against measurements."}], "members": [{"member": "TiB₂ (B site)", "note": "Its own record lists a doubt.", "r²SCAN": 3.18, "PBEsol": 3.01, "RPBE": 3.02, "optB86b-vdW": 3.07}, {"member": "ZrB₂ (B site)", "note": "Its own record lists a doubt.", "r²SCAN": 2.2, "PBEsol": 2.08, "RPBE": 2.14, "optB86b-vdW": 2.17}, {"member": "NbB₂ (B site)", "note": "Its own record lists a doubt.", "r²SCAN": 3.16, "PBEsol": 3.08, "RPBE": 3.08, "optB86b-vdW": 3.13}, {"member": "MoP (P site)", "r²SCAN": 0.8, "PBEsol": 0.73, "RPBE": 0.63, "optB86b-vdW": 0.73}, {"member": "RuO₂ (O site)"}, {"member": "HfB₂ (B site)", "note": "Its own record lists a doubt.", "r²SCAN": 2.82, "PBEsol": 2.66, "RPBE": 2.69, "optB86b-vdW": 2.74}, {"member": "TaB₂ (B site)", "note": "Its own record lists a doubt.", "r²SCAN": 3.7, "PBEsol": 3.59, "RPBE": 3.56, "optB86b-vdW": 3.61}, {"member": "IrO₂ (O site)", "r²SCAN": 3.18, "PBEsol": 3.51, "RPBE": 2.87, "optB86b-vdW": 3.54}]}]}